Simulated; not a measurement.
{"title": "Ordered monolayers of R–SH (R = benzyl) on bare Ta(110)", "method": "Plane-wave PAW DFT in VASP 6.6.1, at 0 K with no vibrations. rev-vdW-DF2 relaxed the structures, and r²SCAN+rVV10, optB88-vdW and BEEF-vdW are single points on those. The three vdW-DFs use VASP's recommended PAW datasets at 500 eV, and r²SCAN+rVV10 harder ones at 600 eV. The single points have real-space projectors, a dipole correction and on a metal a finer mesh of k-points than the relaxations. Smearing is Gaussian, of 0.15 eV on a metal and otherwise 0.03, and energies are extrapolated to none. At each density, rigid molecules with extended chains were packed from random starts, the learned potential PET-MAD-S with D3 relaxed and varied the best of those, and DFT relaxed the lowest few. The free molecule is the lowest of up to four conformers, with its chain extended. A further search started with a ring lying flat on the face, and kept only layers whose every molecule is bound to it.", "known_errors": "This kind of calculation missed our marks against measured monolayers, each of which was compared at its measured density, or else at the one with the lowest energy per molecule. For 33 layers the change of work function was off by 0.5 to 0.6 eV (69 to 87%, by the functional), mostly too negative, which is about as poor as guessing one value. Only 8 of those were measured from a clean face, and there rev-vdW-DF2 was off by 0.4 eV (56%). The tilts of 22 were off by 23° (109%), mostly too large. The thicknesses of 13 were off by 18%, and the densities of 18 by 19%, both mostly too small. The energies are unchecked. A second, harder search of 55 random layers found a packing over 0.1 eV lower for 3 of them, by up to 0.3 eV (16%). It moved their changes of work function, which depend strongly on the packing, by about 0.14 eV (12%) on average, and by up to 1.6 eV. Finer k-points moved 16 layers' energies by at most 0.02 eV (0.3% on average). The layer is a perfect crystal with at most three molecules in its cell, on a flat face. So small a cell can space the heads unevenly, which overstates a layer's crowding. A real layer has disordered chains, domains and pinholes, and may rebuild the face, as thiolates do on Cu, Ag and Au by binding adatoms. The search started from the stated form of the head, with acidic protons free to move, so another form may be lower. No barrier to forming the layer, or to its falling apart, was calculated. The energies leave out the entropy that a gas loses on binding, and any solvent, so they don't by themselves say which density forms. ", "face": {"name": "bare Ta(110)", "made": "The slab was cut from the bulk crystal, with 4 atomic layers. The lowest 2 are held at the bulk's places. It keeps the lattice constants of r²SCAN+rVV10, and was relaxed again in each layer's own cell."}, "molecule": {"formula": "C₇H₈S", "smiles": "SCc1ccccc1", "R": "benzyl"}, "equation": "R–SH → RS* + ½ H₂", "notation": "* marks what is on the face, and a negative energy is downhill from the clean face and the gas. A tilt is from the face's normal, and the thickness runs from the clean face's highest atom to each molecule's highest, both other than H, and is averaged over the cell's molecules. The change of work function is that of the vacuum level over the face, against that under the slab.", "layers": [{"molecules_per_nm²": 5.21, "area_per_molecule_Å²": 19.2, "molecules_in_the_cell": 2, "k_points": "6×8", "energy_of_the_equation_per_molecule_eV": {"rev-vdW-DF2": -2.83, "r²SCAN+rVV10": -3.15, "optB88-vdW": -2.92, "BEEF-vdW": -2.23}, "energy_per_area_in_rev-vdW-DF2_eV_per_nm²": -14.8, "change_of_work_function_eV": {"rev-vdW-DF2": -2.13, "r²SCAN+rVV10": -2.34, "optB88-vdW": -2.09, "BEEF-vdW": -2.07}, "work_function_of_the_clean_slab_eV": {"rev-vdW-DF2": 5.01, "r²SCAN+rVV10": 5.02, "optB88-vdW": 4.99, "BEEF-vdW": 5.01}, "tilt_of_each_tail_degrees": [21, 38], "thickness_Å": 7.1, "each_molecule's_bonds_to_the_face_Å": ["S–Ta 2.50, S–Ta 2.55, S–Ta 2.57", "S–Ta 2.42, S–Ta 2.46, S–Ta 2.76, S–Ta 2.77"], "packings_relaxed_with_the_potential": 80, "DFT's_other_packings_above_it_eV_per_molecule": [0.04, 0.08]}, {"molecules_per_nm²": 4.35, "area_per_molecule_Å²": 23.0, "molecules_in_the_cell": 2, "k_points": "6×7", "energy_of_the_equation_per_molecule_eV": {"rev-vdW-DF2": -3.07, "r²SCAN+rVV10": -3.37, "optB88-vdW": -3.15, "BEEF-vdW": -2.58}, "energy_per_area_in_rev-vdW-DF2_eV_per_nm²": -13.3, "change_of_work_function_eV": {"rev-vdW-DF2": -1.89, "r²SCAN+rVV10": -2.07, "optB88-vdW": -1.86, "BEEF-vdW": -1.81}, "work_function_of_the_clean_slab_eV": {"rev-vdW-DF2": 5.02, "r²SCAN+rVV10": 5.01, "optB88-vdW": 5.0, "BEEF-vdW": 5.01}, "tilt_of_each_tail_degrees": [43, 48], "thickness_Å": 6.6, "each_molecule's_bonds_to_the_face_Å": ["S–Ta 2.51, S–Ta 2.56, S–Ta 2.59", "S–Ta 2.44, S–Ta 2.45, S–Ta 2.68, S–Ta 2.84"], "packings_relaxed_with_the_potential": 78, "DFT's_other_packings_above_it_eV_per_molecule": [0.03, 0.03], "doubts": ["Some of these results are doubtful; see the notes after them."], "notes_on_the_results": {"doubts": ["Another packing fell 0.29 eV a molecule lower in rev-vdW-DF2, as its S–C bond parted, so this layer may not last."]}}, {"molecules_per_nm²": 3.72, "area_per_molecule_Å²": 26.8, "molecules_in_the_cell": 2, "k_points": "4×8", "energy_of_the_equation_per_molecule_eV": {"rev-vdW-DF2": -3.51, "r²SCAN+rVV10": -3.91, "optB88-vdW": -3.38, "BEEF-vdW": -2.65}, "energy_per_area_in_rev-vdW-DF2_eV_per_nm²": -13.1, "change_of_work_function_eV": {"rev-vdW-DF2": -1.85, "r²SCAN+rVV10": -2.06, "optB88-vdW": -1.8, "BEEF-vdW": -1.74}, "work_function_of_the_clean_slab_eV": {"rev-vdW-DF2": 5.0, "r²SCAN+rVV10": 5.01, "optB88-vdW": 4.99, "BEEF-vdW": 5.01}, "tilt_of_each_tail_degrees": [101, 51], "thickness_Å": 4.6, "each_molecule's_bonds_to_the_face_Å": ["C–Ta 2.18, C–Ta 2.24, C–Ta 2.38, C–Ta 2.38, C–Ta 2.39, C–Ta 2.42, C–Ta 2.43, C–Ta 2.44, S–Ta 2.47, C–Ta 2.49, C–Ta 2.57, S–Ta 2.65, S–Ta 2.66", "S–Ta 2.47, S–Ta 2.47, S–Ta 2.72, S–Ta 2.96"], "packings_relaxed_with_the_potential": 78, "DFT's_other_packings_above_it_eV_per_molecule": [0.31], "doubts": ["Some of these results are doubtful; see the notes after them."], "notes_on_the_results": {"doubts": ["A ring has leant over, and binds the metal through its own carbons, so its values are unlike an upright layer's, which in BEEF-vdW is often the lower."]}}], "between_the_densities": {"molecules_per_nm²_with_the_lowest_energy_per_molecule": {"rev-vdW-DF2": 3.72, "r²SCAN+rVV10": 3.72, "optB88-vdW": 3.72, "BEEF-vdW": 3.72}, "one_density_is_within_0.05_eV_of_the_lowest_in_every_method": true, "energy_of_each_added_molecule_eV": {"from 3.72 to 4.35 per nm²": {"rev-vdW-DF2": -0.4, "r²SCAN+rVV10": -0.2, "optB88-vdW": -1.8, "BEEF-vdW": -2.1}, "from 4.35 to 5.21 per nm²": {"rev-vdW-DF2": -1.6, "r²SCAN+rVV10": -2.0, "optB88-vdW": -1.8, "BEEF-vdW": -0.5}}, "note": "An added molecule's energy is a small difference between two layers, which magnifies their errors several times."}, "structure_of_one_layer": {"molecules_per_nm²": 4.35, "cell_Å": [[-4.754, 5.379, 0.0], [-3.803, -5.379, 0.0], [0.0, 0.0, 30.0]], "atoms_Å": ["Ta -3.80 -1.34 1.00 held", "Ta -2.85 0.00 3.33 held", "Ta -1.90 1.34 5.70", "Ta -4.60 -2.62 7.99", "Ta -4.75 1.34 1.00 held", "Ta -3.80 2.69 3.33 held", "Ta -6.65 -1.35 5.57", "Ta -5.83 -0.14 7.91", "Ta -0.95 -1.34 1.00 held", "Ta 0.00 0.00 3.33 held", "Ta -2.85 -4.02 5.68", "Ta -1.82 -2.66 7.96", "Ta -1.90 1.34 1.00 held", "Ta -4.75 -2.69 3.33 held", "Ta -3.80 -1.33 5.62", "Ta -2.94 -0.09 8.06", "Ta -6.66 -1.34 1.00 held", "Ta -5.70 0.00 3.33 held", "Ta -4.75 1.34 5.67", "Ta -3.70 2.83 7.91", "Ta -2.85 -4.03 1.00 held", "Ta -1.90 -2.69 3.33 held", "Ta -0.96 -1.36 5.64", "Ta -0.09 -0.04 7.89", "S -5.26 -4.26 9.76", "C -4.21 -5.01 11.19", "C -5.09 -5.50 12.28", "C -5.05 -4.93 13.56", "C -5.88 -5.40 14.58", "C -6.78 -6.44 14.33", "C -6.82 -7.01 13.06", "C -5.99 -6.55 12.04", "H -3.52 -4.21 11.49", "H -3.63 -5.81 10.71", "H -4.34 -4.13 13.78", "H -5.83 -4.94 15.58", "H -7.44 -6.80 15.12", "H -7.53 -7.81 12.85", "H -6.06 -6.99 11.04", "S -4.85 1.40 9.53", "C -4.61 1.54 11.37", "C -5.43 0.69 12.29", "C -5.77 -0.64 12.00", "C -6.38 -1.44 12.98", "C -6.67 -0.92 14.24", "C -6.35 0.41 14.53", "C -5.74 1.21 13.56", "H -4.74 2.61 11.59", "H -3.54 1.29 11.47", "H -5.52 -1.07 11.02", "H -6.60 -2.48 12.76", "H -7.15 -1.55 15.00", "H -6.58 0.83 15.51", "H -5.48 2.24 13.79"]}, "run_times": ["rev-vdW-DF2 relaxation of a molecule in VASP, with the learned potential PET-MAD-S choosing the steps, 2 runs (16 atoms): 227 to 473 s each on 32 vCPUs (AMD EPYC).", "single points of a molecule in VASP, in rev-vdW-DF2, optB88-vdW, BEEF-vdW (16 atoms): 255 s on 32 vCPUs (AMD EPYC).", "single points of a molecule in VASP, in r²SCAN+rVV10 (16 atoms): 181 s on 32 vCPUs (AMD EPYC).", "rev-vdW-DF2 relaxation of a molecule in VASP, with the learned potential PET-MAD-S choosing the steps (2 atoms): 160 s on 8 vCPUs (AMD EPYC).", "single points of a molecule in VASP, in rev-vdW-DF2, optB88-vdW, BEEF-vdW (2 atoms): 206 s on 8 vCPUs (AMD EPYC).", "single points of a molecule in VASP, in r²SCAN+rVV10 (2 atoms): 183 s on 8 vCPUs (AMD EPYC).", "search over packings with the learned potential PET-MAD-S and D3, 6 runs (50 to 58 atoms): 202 to 494 s each on 32 vCPUs (AMD EPYC, Intel Xeon).", "rev-vdW-DF2 relaxation in VASP, with the learned potential PET-MAD-S choosing the steps, 13 runs (20 to 50 atoms): 668 to 3,090 s each on 16 vCPUs (AMD EPYC, Intel Xeon).", "single points in VASP, in rev-vdW-DF2, optB88-vdW, BEEF-vdW, 5 runs (20 to 50 atoms): 1,692 to 2,763 s each on 16 vCPUs (AMD EPYC).", "single points in VASP, in r²SCAN+rVV10, 6 runs (20 to 58 atoms): 2,792 to 5,442 s each on 32 vCPUs (AMD EPYC, Intel Xeon).", "single points in VASP, in rev-vdW-DF2, with spin (50 atoms): 593 s on 16 vCPUs (Intel Xeon).", "rev-vdW-DF2 relaxation in VASP, with the learned potential PET-MAD-S choosing the steps, 8 runs (54 to 58 atoms): 601 to 2,483 s each on 32 vCPUs (AMD EPYC, Intel Xeon).", "single points in VASP, in rev-vdW-DF2, optB88-vdW, BEEF-vdW, 3 runs (54 to 58 atoms): 1,764 to 2,380 s each on 32 vCPUs (AMD EPYC).", "single points in VASP, in rev-vdW-DF2, with spin, 2 runs (54 to 58 atoms): 691 to 749 s each on 32 vCPUs (AMD EPYC)."]}